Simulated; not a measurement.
{"film": "amorphous In–Sn–Zn oxide (In:Sn:Zn = 3:1:2)", "defect": "an oxygen vacancy", "series": "Oxygen vacancies in amorphous In–Sn–Zn oxide (In:Sn:Zn = 3:1:2), from site to site", "method": "Plane-wave PAW DFT in our DFT code, at the one k-point (¼, ¼, ¼) and at the film's own fixed lattice. r²SCAN found the structures, with the middle of a smooth cutoff at 330 eV in the searches and then at 540 eV. HSE06, DD-PBE0 and HISS are single points at those structures, at 510 eV. DD-PBE0 has 1/ε∞ = 0.251 of exact exchange, by the film's calculated ε∞, and HISS is a double range-separated hybrid. An even number of electrons was relaxed without spin, and then tested for a lower magnetic state in r²SCAN, but in the hybrids only at saddles with a narrow gap. \"HSE06, relaxed\" is no single point, but has each structure converged again in HSE06. At each charge DFT relaxed starting structures about the site, and for a full shell that stayed there a learned potential proposed more. The lowest form at the site was taken, which needn't be the lowest in the cell. Where hops were searched, it then settled, step by step, into any lower minimum that it reaches with its electrons kept, either over less than 0.2 eV or, if that minimum is no hop away, by a way no higher than its lowest hop. Values are for the settled form unless they say otherwise. A vacancy lies at that O site of the perfect film which is left over when all O are matched to those by the least movement, so it can move while trapped electrons stay on some of the same metals. An ionised one often settles at another site, and its main level then includes that move. Annealing, which wasn't done, would let an ionised one find lower sites and the glass close up further about it, and so raise its levels. Where no other start held two electrons, some moved metals or an O by 1 to 3 Å to make room for them, and how fast such a form arises is unknown. A hop moves an O or H by over 1.5 Å to another site, or changes what an H is bonded to. It keeps any trapped electrons at every minimum and saddle on its way, and in r²SCAN has a barrier back of at least 0.15 eV. Its barrier is r²SCAN's highest saddle over the start, with no zero-point energy or correction for images. Where it has several, those within 0.1 eV of that one were tested too, and some lower ones, as where its prefactor is large. Its rate adds the waiting time over any of them that lengthens the wait by a quarter or more in some method. An untested one may still be the slowest. A rate is along that one way, and counts no time in any minimum but the start. A hop's end may fall further. A single hop may be undone, so these aren't the activation energies of diffusion. Climbing-image nudged elastic bands (NEBs) ran towards the likeliest neighbouring minima. A saddle was sought at each hump, and any that converged was relaxed down both sides, until saddles, or NEBs with no hump, joined the two ends, or a few rounds had run. The lowest hops found are given, with each sort of end in turn. Rates are from harmonic transition-state theory with quantum modes and no thermal expansion, times Skodje and Truhlar's tunnelling factor for a parabolic barrier. A prefactor is one saddle's rate divided by exp(−barrier/kT), so it includes the zero-point energy, which the barrier leaves out. Every method's rate has r²SCAN's prefactor, in which any other mode within 15 cm⁻¹ of zero counts as 15. The modes are the whole cell's, at the lower cutoff. Structures and charges are r²SCAN's. A metal counts as bonded to O and to H within 2.65 and 2.45 Å for In, 2.6 and 2.35 Å for Sn and 2.5 and 2.25 Å for Zn. A bond to O is broken or made if it passes that by 0.15 Å on both sides. Coordinates are in Å from the O, the vacant site, the H or the middle of two H.", "film's_making": "The film is modelled by 6 cubic and periodic cells of 145 atoms, with no surface and no hydrogen of their own. They're fully oxidised (In at +3, Sn at +4, Zn at +2), so no cation dopes them, and they have no carriers. A learned potential cooled each from a melt, at 30 K/ps from 1,900 to 700 K, at no pressure. Its cations began mixed at random, and cells so small can't show whether they would separate. r²SCAN relaxed the cells to zero pressure, though a cube keeps a shear stress, mostly of 1 to 2 GPa, and aged them: it put a vacancy (neutral, and +2) or a proton at each O, or a hydride beside each metal atom, relaxed, undid that and relaxed again, and kept forms that were over 0.04 eV lower with no O–O or metal–metal bond. A wider search can still find lower ones. A sputtered or ALD film isn't made so, and its structure may differ.", "known_errors": "A random sample of defects was repeated, across some tens of amorphous oxides of In or Sn with various other cations. At the same structures, 55 r²SCAN barriers differed in VASP by 0.04 eV (root mean square; 5% of their mean). Against the RPA at the same structures, 227 barriers differed by 14% of their mean in r²SCAN, 8% in HSE06, 7% in DD-PBE0 and 18% in HISS (root mean squares). On average r²SCAN's were 7% lower, and HISS's 7% higher. The following tests are of the same methods in amorphous In–Ga–Zn oxides, and not in this film. At 34 sites r²SCAN's search was repeated with twice the effort and another seed. Of their 50 lowest barriers, 37 stayed within 0.05 eV. The rest moved by a median of 24%, and three several-fold, mostly as the defect began in another form. At the full cutoff and with opposite finite differences, 12 hops' r²SCAN prefactors moved by 0.08 of a decade (root mean square; 20%), but the harmonic approximation itself wasn't tested. Converged again in cells eight times as large, in r²SCAN at the lower cutoff, 61 barriers moved by 0.10 eV (root mean square; 12% of their mean), and most where the defect rearranges the film widely. Nine more had saddles whose filled level lay over r²SCAN's conduction edge or within 0.3 eV of it, and at least four of those ionised. Even with their electrons kept at the defect, the nine fell by 25% on average (17% in HSE06 at those structures), and two by over 75%. ", "lab_check": "Nothing that this method gives for defects in this film has been checked against measurements. Against six measured amorphous oxides with Sn or Mg, HSE06's gaps were on average 31% too narrow, and HISS's and DD-PBE0's 12 and 15% off (root mean squares). What follows is of the same method in oxides of In, Ga and Zn alone. We found no measured barrier or rate that is known to be this defect's, so these values are unchecked. Models of films' anneals and transistors' drift that were built on like calculations have missed their tests against measurements.", "cell": {"atoms": "In30 Sn10 Zn20 O85", "side_Å": 12.29, "film's_density_g/cm³": 6.55}, "site": "cell 2, site 132 (In2Sn), an O that was chosen at random, apart from its cell's others", "charges": [{"charge": "+2", "start": {"vacant_O_site_in_the_perfect_film": {"its_metals_(and_how_many_O_each_has)": "In at 2.04 Å (5 O), Sn at 2.07 Å (6 O), In at 2.20 Å (6 O)", "Bader_charge_e": -1.29, "electron's_potential_energy_over_the_mean_at_O_eV": 0.18}}, "search": "15 relaxations at neighbouring places, 16 NEBs and 21 saddles", "hops": [{"hop": "the vacancy moves", "saddles_on_the_way": 1, "film's_change": {"furthest_move": "O by 1.93 Å", "move_over_0.5_Å": "3 O and 1 In", "bonds_broken": "1 In–O and 3 Zn–O", "bonds_made": "3 In–O, 1 Sn–O and 1 Zn–O"}, "saddle": {"its_unstable_mode_moves_most": "O", "moving_O's_metals": "Sn at 2.04 Å (6 O), In at 2.16 Å (5 O), Zn at 2.25 Å (4 O)", "atoms_within_3.5_Å_of_the_moving_O_xyz": "O 0.00 0.00 0.00; Sn 1.18 0.98 -1.35; In -1.72 -1.21 0.51; Zn -1.19 1.91 -0.03; O 0.66 2.57 -0.16; O -2.44 0.83 0.92; In 2.38 -0.27 1.54; O 2.87 -0.06 -0.52; O 1.00 -0.50 -2.73; O -0.79 -2.84 -0.43; O -0.53 1.75 -2.65; In 0.27 -2.59 -2.30", "imaginary_wavenumber_cm⁻¹": 91}, "end": {"metals_about_the_emptied_site": "InSnZn2"}, "end_over_the_start_eV": {"r²SCAN": 0.15, "HSE06": 0.21, "DD-PBE0": 0.21, "HISS": 0.26, "HSE06, relaxed": 0.17}, "barrier_eV": {"r²SCAN": 0.44, "HSE06": 0.58, "DD-PBE0": 0.58, "HISS": 0.73, "HSE06, relaxed": 0.58}, "barrier's_range_across_methods": {"eV": 0.29, "percent_of_their_mean": 50}, "zero-point_change_eV": -0.05, "rates": {"100 °C": {"prefactor_THz": 40.0, "log10_of_the_rate_per_second": {"r²SCAN": 7.6, "HSE06": 5.8, "DD-PBE0": 5.8, "HISS": 3.7, "HSE06, relaxed": 5.8}, "range_in_decades": 3.9}, "250 °C": {"prefactor_THz": 33.0, "log10_of_the_rate_per_second": {"r²SCAN": 9.2, "HSE06": 8.0, "DD-PBE0": 7.9, "HISS": 6.5, "HSE06, relaxed": 8.0}, "range_in_decades": 2.8}, "400 °C": {"prefactor_THz": 31.0, "log10_of_the_rate_per_second": {"r²SCAN": 10.2, "HSE06": 9.2, "DD-PBE0": 9.1, "HISS": 8.0, "HSE06, relaxed": 9.2}, "range_in_decades": 2.2}}}, {"hop": "the vacancy moves", "saddles_on_the_way": 1, "at_the_highest": "a rearrangement on the way", "film's_change": {"furthest_move": "O by 1.65 Å", "move_over_0.5_Å": "3 O, 1 In and 2 Zn", "bonds_broken": "5 In–O and 3 Zn–O", "bonds_made": "4 In–O and 3 Zn–O"}, "saddle": {"its_unstable_mode_moves_most": "O", "moving_O's_metals": "Zn at 1.89 Å (3 O), In at 2.07 Å (5 O), Zn at 2.12 Å (5 O)", "atoms_within_3.5_Å_of_the_moving_O_xyz": "O 0.00 0.00 0.00; Zn 1.28 -1.34 -0.37; In -0.31 -0.09 2.04; Zn -0.40 0.65 -1.97; O -2.29 0.08 -1.60; In 1.58 2.16 1.26; O 1.82 0.22 2.36; In -2.69 -1.37 -0.19; O -0.22 2.02 2.35; O 2.51 -0.93 -1.73; O -1.18 -2.96 -0.20; O -1.37 2.89 -0.29; O -2.30 -1.31 1.86; O 1.64 -2.64 1.04; O 1.17 1.36 -2.86; O -0.10 -1.37 -3.11", "imaginary_wavenumber_cm⁻¹": 52}, "end": {"metals_about_the_emptied_site": "InSnZn2"}, "end_over_the_start_eV": {"r²SCAN": 0.36, "HSE06": 0.32, "DD-PBE0": 0.33, "HISS": 0.37, "HSE06, relaxed": 0.31}, "barrier_eV": {"r²SCAN": 0.55, "HSE06": 0.54, "DD-PBE0": 0.54, "HISS": 0.59}, "barrier's_range_across_methods": {"eV": 0.05, "percent_of_their_mean": 9}, "zero-point_change_eV": -0.02, "rates": {"100 °C": {"prefactor_THz": 26.0, "log10_of_the_rate_per_second": {"r²SCAN": 6.0, "HSE06": 6.2, "DD-PBE0": 6.1, "HISS": 5.5}, "range_in_decades": 0.7}, "250 °C": {"prefactor_THz": 27.0, "log10_of_the_rate_per_second": {"r²SCAN": 8.2, "HSE06": 8.2, "DD-PBE0": 8.2, "HISS": 7.8}, "range_in_decades": 0.5}, "400 °C": {"prefactor_THz": 27.0, "log10_of_the_rate_per_second": {"r²SCAN": 9.3, "HSE06": 9.4, "DD-PBE0": 9.4, "HISS": 9.0}, "range_in_decades": 0.4}}, "notes": ["At the saddle, a run in relaxed HSE06 failed."]}, {"hop": "the vacancy moves", "saddles_on_the_way": 1, "film's_change": {"furthest_move": "O by 1.89 Å", "move_over_0.5_Å": "4 O, 1 In and 1 Zn", "bonds_broken": "3 In–O and 2 Zn–O", "bonds_made": "3 In–O and 1 Zn–O"}, "saddle": {"its_unstable_mode_moves_most": "O", "moving_O's_metals": "In at 2.25 Å (5 O), In at 2.28 Å (5 O), In at 2.42 Å (5 O)", "atoms_within_3.5_Å_of_the_moving_O_xyz": "O 0.00 0.00 0.00; In 0.91 0.57 1.98; In -1.03 -1.00 -1.77; In -1.78 1.57 0.47; In 2.61 -0.24 -0.68; O 0.09 2.43 1.21; O -2.10 0.93 -1.51; O 2.21 -0.95 1.39; O -1.89 -2.31 -0.43; Zn 1.00 2.90 -0.50; In -1.93 -2.05 1.62; O -0.04 -2.27 2.58; O -0.38 0.17 -3.44", "imaginary_wavenumber_cm⁻¹": 145}, "end": {"metals_about_the_emptied_site": "In3"}, "end_over_the_start_eV": {"r²SCAN": 0.85, "HSE06": 0.84, "DD-PBE0": 0.84, "HISS": 0.92, "HSE06, relaxed": 0.82}, "barrier_eV": {"r²SCAN": 1.17, "HSE06": 1.26, "DD-PBE0": 1.26, "HISS": 1.45, "HSE06, relaxed": 1.25}, "barrier's_range_across_methods": {"eV": 0.28, "percent_of_their_mean": 22}, "zero-point_change_eV": -0.05, "rates": {"100 °C": {"prefactor_THz": 290.0, "log10_of_the_rate_per_second": {"r²SCAN": -1.4, "HSE06": -2.5, "DD-PBE0": -2.6, "HISS": -5.1, "HSE06, relaxed": -2.4}, "range_in_decades": 3.7}, "250 °C": {"prefactor_THz": 250.0, "log10_of_the_rate_per_second": {"r²SCAN": 3.1, "HSE06": 2.3, "DD-PBE0": 2.2, "HISS": 0.4, "HSE06, relaxed": 2.4}, "range_in_decades": 2.7}, "400 °C": {"prefactor_THz": 240.0, "log10_of_the_rate_per_second": {"r²SCAN": 5.6, "HSE06": 5.0, "DD-PBE0": 4.9, "HISS": 3.5, "HSE06, relaxed": 5.0}, "range_in_decades": 2.1}}}]}, {"charge": "0", "start": {"vacant_O_site_in_the_perfect_film": {"its_metals_(and_how_many_O_each_has)": "In at 2.04 Å (5 O), Sn at 2.07 Å (6 O), In at 2.20 Å (6 O)", "Bader_charge_e": -1.29, "electron's_potential_energy_over_the_mean_at_O_eV": 0.18}, "trapped_electrons": {"of_the_highest_filled_level": "In with 4 O has 17% (and gains 0.51 e), Sn with 5 O has 14% (and gains 0.55 e)", "closest_of_those_metals": "In–Sn at 2.81 Å, against 3.15 in the perfect film"}}, "search": "16 relaxations at neighbouring places, 13 NEBs and 15 saddles", "ionising": "It can give electrons to the conduction band. In r²SCAN the lowest such way found has its top 0.13 eV over the start. That is only an upper bound, and has no rate, since the band lies well over its true edge at this k-point.", "hops": "None with a converged saddle and its electrons trapped all the way was found within about 3.5 eV, which doesn't show that there is none.", "notes": ["The search went on past any minimum in which its electrons stayed on the same two metals, or in the same lone pair of a Sn, Sb or Ge, and counted that as its own site."]}], "note_on_the_runs": "A run of rough relaxations has up to four, with the time of all and the steps of the longest.", "run_times": ["rough r²SCAN relaxations of a search, in our DFT code, 8 runs (144 atoms): 310 to 549 s each on 4 vCPUs (AMD EPYC, Intel Xeon).", "rough r²SCAN bands, with their saddles and descents, in our DFT code, 29 runs (144 atoms): 186 to 3,350 s each on 4 vCPUs (AMD EPYC, Intel Xeon).", "r²SCAN saddle search and single point, in our DFT code, 4 runs (144 atoms): 187 to 480 s each on 8 vCPUs (AMD EPYC, Intel Xeon).", "single points in HSE06, DD-PBE0, HISS, with the search for lower states, in our DFT code, 6 runs (144 atoms): 38 to 88 s each on one H100.", "HSE06 saddle search and single point, in our DFT code, 2 runs (144 atoms): 28 to 34 s each on one H100.", "r²SCAN relaxation and single point, in our DFT code, 3 runs (144 atoms): 154 to 302 s each on 8 vCPUs (AMD EPYC, Intel Xeon).", "HSE06 relaxation and single point, in our DFT code, 3 runs (144 atoms): 22 to 40 s each on one H100.", "the whole cell's rough r²SCAN force constants, by finite differences, in our DFT code, 4 runs (144 atoms): 123 to 165 s each on one H100."]}